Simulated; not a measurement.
{"material": "Cmc2₁ Ge₂ON₂(110) on P-43m Cu₃VSe₄(110)", "family": "junctions of semiconductors and insulators", "design": {"substrate": "Cu3VSe4", "film": "Ge2ON2", "fit": 1}, "method": "One abrupt interface between two stoichiometric slabs in vacuum, at 0 K, with the film strained to the substrate. Indices are on the axes of each space group's standard setting. Each crystal was relaxed beforehand in r²SCAN+rVV10 in VASP. The learned potential PET-MAD ranked its faces and endings, and with D3 chose the arrangement, and but for magnetic metals and some other magnets set the film's thinning and inner displacements and each slab's far face, which DFT holds as they are. r²SCAN+rVV10 in our DFT code (PAW, 480 eV, dipole correction) relaxed up to 6 Å on each side of the interface, and the same atoms of each slab alone, for up to three pairs of endings. The values are those of the pair with the highest work of separation less the cost of its two cuts, which is the potential's less what the bare slabs gain in DFT. Band edges are those of the unstrained bulk crystals in HSE06, plus any spin–orbit shift from r²SCAN in VASP, lined up by the atoms' potentials in each slab's middle, and followed to the interface along any field there.", "check_against_measurements": {"summary": "The valence offsets were compared with published measurements on 103 pairs, whatever face was measured, and the conduction offsets on 40, many of them derived from measured gaps. They were 0.91 and 0.93 eV off (root mean square). Half of the valence offsets were within 0.38 eV, but 19 missed by over 1 eV, and the worst by 3.9 eV. Sorted afterwards, those with a face that is said to be made neutral by a partly filled plane, or with a warning of a field, did no better than predicting no change, and those with a gap of over 6 eV were about 1.2 eV off. The work and the dipole are unchecked. About a fifth of the library was added after this comparison: most of its magnets, ordered alloys and semimetals, every crystal of over 24 atoms, and those with Pr, Nd or a noble gas.", "properties": {"valence offset": {"bar": "missed, with a mean error in a change of 0.92 eV, against a bar of 0.35 and 1.76 for predicting no change", "least_change_taken_as_resolved": "0.95 eV"}, "conduction offset": {"bar": "missed, with a mean error in a change of 0.70 eV, against a bar of 0.35 and 1.42 for predicting no change", "least_change_taken_as_resolved": "0.95 eV"}}}, "warnings": ["Nothing tests how far the two crystals would react in time, or whether this interface could be grown. Other faces, endings or oxygen contents can give very different values."], "caution": "Some of these results are doubtful; see the notes after them.", "substrate": {"formula": "Cu3VSe4", "space_group": "P-43m", "lattice_lengths_A": [5.546, 5.546, 5.546], "face": "(110)", "cells_in_the_ending": 1, "outer_planes_before_relaxing": "CuSe, CuVSe₂ at 2.0 Å (the cut goes through a plane of Cu₂Se₂, and leaves it partly filled, with CuSe)", "on_the_relaxed_bare_face": "each element's outermost atom lies at a depth of 0.0 Å for Se, 0.3 Å for Cu and 1.9 Å for V", "hse06_gap_eV": 1.7, "r2scan_rvv10_gap_without_spin_orbit_coupling_eV": 0.99, "spin_orbit_coupling_included": true, "bare_ionisation_energy_eV": 5.08, "bare_electron_affinity_eV": 3.38}, "film": {"formula": "Ge2ON2", "space_group": "Cmc2_1", "lattice_lengths_A": [9.301, 5.747, 5.109], "face": "(110)", "cells_in_the_ending": 1, "outer_planes_before_relaxing": "GeN, O at 0.4 Å, GeN at 1.4 Å, GeN at 1.9 Å", "on_the_relaxed_bare_face": "each element's outermost atom lies at a depth of 0.0 Å for N, 0.4 Å for Ge and 0.4 Å for O", "note": "The lattice lengths are the unstrained crystal's, and the bare levels the strained film's.", "hse06_gap_eV": 4.46, "r2scan_rvv10_gap_without_spin_orbit_coupling_eV": 3.38, "spin_orbit_coupling_included": true, "bare_ionisation_energy_eV": 8.01, "bare_electron_affinity_eV": 3.56}, "fit": "3 cells of Ge₂ON₂(110) on 2 of Cu₃VSe₄(110), with [1-10] along [001], in 87.0 Å² and 216 atoms; the film is strained by +2.4% and +1.5% in the plane and −0.9% along its normal", "values": {"valence_offset_eV": -1.7, "conduction_offset_eV": 1.07, "work_of_separation_J_per_m2": 0.83, "shortest_distance_across_A": 1.86, "interface_dipole_eV": 1.24, "alignment": "straddling (type I), with the lower conduction edge in Cu₃VSe₄ and the higher valence edge in Cu₃VSe₄"}, "standard_errors": {}, "definitions": {"valence_offset_eV": "The film's valence edge less the substrate's.", "conduction_offset_eV": "The film's conduction edge less the substrate's.", "work_of_separation_J_per_m2": "The energy to part the interface into two relaxed slabs, with the film still strained.", "shortest_distance_across_A": "The shortest distance between an atom of the substrate and one of the film.", "interface_dipole_eV": "How far joining raises the film's levels against the substrate's, from where a common vacuum level puts them."}, "search": ["the learned potential PET-MAD, with D3's dispersion, relaxed 32 placings, and has a work of separation of 0.85 J/m² for this one", "Cu₃VSe₄ ends, before relaxing and in one cell of its face, in CuSe, CuVSe₂ at 2.0 Å (the cut goes through a plane of Cu₂Se₂, and leaves it partly filled, with CuSe)", "Ge₂ON₂ ends, before relaxing and in one cell of its face, in GeN, O at 0.4 Å, GeN at 1.4 Å, GeN at 1.9 Å"], "other_endings": [], "bonding": "shortest distance across 1.86 Å (N–Cu, the film's atom first); contacts within 1.17 times their covalent radii and 0.7 Å of both atoms' shortest: N–Cu 2.3 per nm² at 1.86–1.95 Å, Ge–Se 2.3 per nm² at 2.49–2.54 Å", "structure": {"cell_A": [[5.546, 0.0, 0.0], [0.0, 15.688, 0.0], [0.0, 0.0, 56.0]], "symbols": "Cu Se Cu V Se Se Se Cu Cu Se Cu V Se Se Se Cu Cu Se Cu V Se Se Se Cu Cu Se Cu V Se Se Se Cu Cu Se Cu V Se Se Se Cu Cu Se Cu V Se Se Se Cu Cu Se Cu V Se Se Se Cu Cu Se Cu V Se Se Se Cu Cu Se Cu V Se Se Se Cu Cu Se Cu V Se Se Se Cu Cu Se Cu V Se Se Se Cu Cu Se Cu V Se Se Se Cu N Ge O N Ge Ge N O Ge N N Ge O N Ge Ge N O Ge N N Ge O N Ge Ge N O Ge N N Ge O N Ge Ge N O Ge N N Ge O N Ge Ge N O Ge N N Ge O N Ge Ge N O Ge N N Ge O N Ge Ge N O Ge N N Ge O N Ge Ge N O Ge N N Ge O N Ge Ge N O Ge N N Ge O N Ge Ge N O Ge N N Ge O N Ge Ge N O Ge N N Ge O N Ge Ge N O Ge N", "substrate_atoms": 96, "positions_from_the_learned_potential_A": [[3.09, 2.01, 7.02], [4.11, 0.02, 6.56], [5.54, 0.0, 8.46], [2.76, 15.67, 8.49], [1.38, 1.98, 8.54], [1.46, 5.95, 8.41], [4.13, 15.66, 10.4], [2.73, 5.87, 10.43], [2.79, 1.95, 10.46], [4.13, 3.93, 10.49], [0.0, 3.92, 12.41], [2.77, 3.92, 12.41], [1.42, 5.84, 12.41], [1.42, 2.0, 12.41], [4.13, 3.92, 14.33], [2.77, 1.96, 14.37], [2.77, 5.88, 14.37], [4.13, 0.0, 14.41], [0.0, 0.0, 16.33], [2.77, 0.0, 16.33], [1.42, 1.92, 16.33], [1.42, 5.92, 16.33], [4.13, 0.0, 18.25], [2.77, 5.88, 18.29], [2.77, 1.96, 18.29], [4.13, 3.92, 18.33], [0.0, 3.92, 20.25], [2.77, 3.92, 20.25], [1.42, 5.84, 20.25], [1.42, 2.0, 20.25], [4.13, 3.92, 22.17], [2.77, 1.96, 22.21], [2.77, 5.88, 22.21], [4.13, 0.0, 22.26], [0.0, 0.0, 24.18], [2.77, 0.0, 24.18], [1.42, 1.92, 24.18], [1.42, 5.92, 24.18], [4.09, 0.01, 26.12], [2.78, 5.94, 26.11], [2.76, 2.05, 26.21], [4.19, 4.01, 26.16], [0.19, 4.1, 27.96], [2.91, 4.19, 28.12], [1.54, 6.12, 28.14], [1.67, 2.28, 28.34], [4.36, 4.51, 29.89], [3.03, 6.5, 30.01], [3.09, 9.85, 7.02], [4.11, 7.86, 6.56], [5.54, 7.84, 8.46], [2.76, 7.82, 8.49], [1.38, 9.82, 8.54], [1.46, 13.8, 8.41], [4.13, 7.82, 10.4], [2.73, 13.72, 10.43], [2.79, 9.8, 10.46], [4.13, 11.77, 10.49], [0.0, 11.77, 12.41], [2.77, 11.77, 12.41], [1.42, 13.69, 12.41], [1.42, 9.85, 12.41], [4.13, 11.77, 14.33], [2.77, 9.8, 14.37], [2.77, 13.73, 14.37], [4.13, 7.84, 14.41], [0.0, 7.84, 16.33], [2.77, 7.84, 16.33], [1.42, 9.76, 16.33], [1.42, 13.77, 16.33], [4.13, 7.84, 18.25], [2.77, 13.73, 18.29], [2.77, 9.8, 18.29], [4.13, 11.77, 18.33], [0.0, 11.77, 20.25], [2.77, 11.77, 20.25], [1.42, 13.69, 20.25], [1.42, 9.85, 20.25], [4.13, 11.77, 22.17], [2.77, 9.8, 22.21], [2.77, 13.73, 22.21], [4.13, 7.84, 22.26], [0.0, 7.84, 24.18], [2.77, 7.84, 24.18], [1.42, 9.76, 24.18], [1.42, 13.77, 24.18], [4.17, 7.85, 26.07], [2.69, 13.74, 26.27], [2.87, 9.8, 25.98], [4.12, 11.8, 26.14], [0.02, 11.63, 28.01], [2.71, 11.41, 27.98], [1.55, 13.43, 28.45], [1.33, 9.65, 27.78], [4.08, 10.57, 29.7], [2.94, 12.58, 30.17], [4.73, 10.2, 49.44], [5.06, 11.83, 48.99], [1.09, 12.53, 49.01], [3.81, 12.87, 48.25], [4.02, 9.45, 47.98], [2.26, 12.04, 47.74], [2.4, 10.24, 47.46], [5.11, 9.72, 46.59], [1.27, 9.42, 46.25], [1.63, 12.85, 46.22], [1.55, 10.23, 44.63], [1.91, 12.03, 44.59], [3.58, 12.41, 44.2], [0.77, 12.84, 43.39], [0.96, 9.42, 43.1], [4.73, 12.04, 42.91], [4.92, 10.23, 42.61], [2.12, 9.8, 41.84], [3.78, 9.42, 41.41], [4.12, 12.84, 41.38], [4.04, 10.23, 39.79], [4.39, 12.03, 39.75], [0.52, 12.41, 39.35], [3.25, 12.84, 38.55], [3.44, 9.42, 38.26], [1.66, 12.04, 38.06], [1.86, 10.23, 37.77], [4.6, 9.8, 36.99], [0.72, 9.42, 36.57], [1.04, 12.84, 36.54], [0.96, 10.22, 34.92], [1.34, 12.01, 34.93], [3.06, 12.29, 34.64], [0.21, 12.83, 33.71], [0.4, 9.4, 33.37], [4.15, 11.98, 33.28], [4.35, 10.19, 32.9], [1.56, 9.84, 32.08], [3.22, 9.33, 31.73], [3.37, 12.92, 31.95], [4.73, 15.43, 49.44], [5.06, 1.37, 48.99], [1.09, 2.07, 49.01], [3.81, 2.41, 48.25], [4.02, 14.68, 47.98], [2.26, 1.59, 47.74], [2.4, 15.47, 47.46], [5.11, 14.95, 46.59], [1.27, 14.65, 46.25], [1.63, 2.39, 46.22], [1.55, 15.46, 44.63], [1.91, 1.57, 44.59], [3.58, 1.95, 44.2], [0.77, 2.38, 43.39], [0.96, 14.65, 43.1], [4.73, 1.58, 42.91], [4.92, 15.46, 42.61], [2.12, 15.03, 41.84], [3.78, 14.65, 41.41], [4.12, 2.39, 41.38], [4.04, 15.46, 39.79], [4.39, 1.57, 39.75], [0.52, 1.95, 39.35], [3.25, 2.38, 38.55], [3.44, 14.65, 38.26], [1.66, 1.58, 38.06], [1.86, 15.46, 37.77], [4.6, 15.03, 36.99], [0.72, 14.65, 36.57], [1.0, 2.39, 36.56], [1.01, 15.46, 34.95], [1.35, 1.6, 34.95], [3.09, 1.85, 34.81], [0.22, 2.41, 33.74], [0.3, 14.65, 33.49], [4.11, 1.66, 33.36], [4.29, 15.51, 33.09], [1.4, 15.14, 32.15], [3.02, 14.58, 32.32], [3.25, 2.24, 31.94], [4.73, 4.97, 49.44], [5.06, 6.6, 48.99], [1.09, 7.3, 49.01], [3.81, 7.64, 48.25], [4.02, 4.23, 47.98], [2.26, 6.81, 47.74], [2.4, 5.01, 47.46], [5.11, 4.49, 46.59], [1.27, 4.19, 46.25], [1.63, 7.62, 46.22], [1.55, 5.0, 44.63], [1.91, 6.8, 44.59], [3.58, 7.18, 44.2], [0.77, 7.61, 43.39], [0.96, 4.19, 43.1], [4.73, 6.81, 42.91], [4.92, 5.0, 42.61], [2.12, 4.57, 41.84], [3.78, 4.19, 41.41], [4.12, 7.62, 41.38], [4.04, 5.0, 39.79], [4.39, 6.8, 39.75], [0.52, 7.18, 39.35], [3.25, 7.61, 38.55], [3.44, 4.19, 38.26], [1.66, 6.81, 38.06], [1.86, 5.0, 37.77], [4.6, 4.57, 36.99], [0.72, 4.19, 36.57], [1.07, 7.62, 36.52], [1.01, 5.01, 34.95], [1.31, 6.82, 34.87], [2.96, 7.23, 34.4], [0.16, 7.61, 33.65], [0.37, 4.23, 33.42], [4.1, 6.83, 33.1], [4.29, 4.99, 33.01], [1.5, 4.67, 32.11], [3.13, 3.97, 32.0], [3.53, 7.57, 31.53]], "relaxed_positions_A": [[3.09, 2.01, 7.02], [4.11, 0.02, 6.56], [5.54, 0.0, 8.46], [2.76, 15.67, 8.49], [1.38, 1.98, 8.54], [1.46, 5.95, 8.41], [4.13, 15.66, 10.4], [2.73, 5.87, 10.43], [2.79, 1.95, 10.46], [4.13, 3.93, 10.49], [0.0, 3.92, 12.41], [2.77, 3.92, 12.41], [1.42, 5.84, 12.41], [1.42, 2.0, 12.41], [4.13, 3.92, 14.33], [2.77, 1.96, 14.37], [2.77, 5.88, 14.37], [4.13, 0.0, 14.41], [0.0, 0.0, 16.33], [2.77, 0.0, 16.33], [1.42, 1.92, 16.33], [1.42, 5.92, 16.33], [4.13, 0.0, 18.25], [2.77, 5.88, 18.29], [2.77, 1.96, 18.29], [4.13, 3.92, 18.33], [0.0, 3.92, 20.25], [2.77, 3.92, 20.25], [1.42, 5.84, 20.25], [1.42, 2.0, 20.25], [4.13, 3.92, 22.17], [2.77, 1.96, 22.21], [2.77, 5.88, 22.21], [4.13, 0.0, 22.26], [0.0, 0.0, 24.18], [2.77, 0.0, 24.18], [1.42, 1.92, 24.18], [1.42, 5.92, 24.18], [4.09, 0.02, 26.12], [2.78, 5.95, 26.11], [2.76, 2.05, 26.21], [4.18, 4.02, 26.16], [0.2, 4.11, 27.94], [2.9, 4.21, 28.13], [1.52, 6.14, 28.13], [1.66, 2.29, 28.33], [4.36, 4.53, 29.89], [3.02, 6.48, 29.98], [3.09, 9.85, 7.02], [4.11, 7.86, 6.56], [5.54, 7.84, 8.46], [2.76, 7.82, 8.49], [1.38, 9.82, 8.54], [1.46, 13.8, 8.41], [4.13, 7.82, 10.4], [2.73, 13.72, 10.43], [2.79, 9.8, 10.46], [4.13, 11.77, 10.49], [0.0, 11.77, 12.41], [2.77, 11.77, 12.41], [1.42, 13.69, 12.41], [1.42, 9.85, 12.41], [4.13, 11.77, 14.33], [2.77, 9.8, 14.37], [2.77, 13.73, 14.37], [4.13, 7.84, 14.41], [0.0, 7.84, 16.33], [2.77, 7.84, 16.33], [1.42, 9.76, 16.33], [1.42, 13.77, 16.33], [4.13, 7.84, 18.25], [2.77, 13.73, 18.29], [2.77, 9.8, 18.29], [4.13, 11.77, 18.33], [0.0, 11.77, 20.25], [2.77, 11.77, 20.25], [1.42, 13.69, 20.25], [1.42, 9.85, 20.25], [4.13, 11.77, 22.17], [2.77, 9.8, 22.21], [2.77, 13.73, 22.21], [4.13, 7.84, 22.26], [0.0, 7.84, 24.18], [2.77, 7.84, 24.18], [1.42, 9.76, 24.18], [1.42, 13.77, 24.18], [4.18, 7.84, 26.07], [2.7, 13.74, 26.27], [2.86, 9.77, 25.99], [4.1, 11.79, 26.13], [0.02, 11.61, 27.97], [2.7, 11.42, 27.98], [1.54, 13.43, 28.46], [1.32, 9.65, 27.79], [4.05, 10.62, 29.73], [2.88, 12.59, 30.18], [4.74, 10.2, 49.45], [5.07, 11.82, 48.99], [1.11, 12.53, 49.01], [3.83, 12.87, 48.25], [4.04, 9.45, 47.98], [2.27, 12.04, 47.74], [2.42, 10.23, 47.46], [5.13, 9.72, 46.59], [1.28, 9.42, 46.26], [1.65, 12.84, 46.22], [1.57, 10.23, 44.63], [1.92, 12.03, 44.6], [3.6, 12.41, 44.2], [0.78, 12.84, 43.4], [0.97, 9.41, 43.1], [4.74, 12.04, 42.91], [4.94, 10.23, 42.62], [2.14, 9.8, 41.84], [3.8, 9.42, 41.42], [4.13, 12.84, 41.38], [4.05, 10.23, 39.79], [4.4, 12.03, 39.75], [0.54, 12.41, 39.36], [3.26, 12.84, 38.55], [3.45, 9.41, 38.26], [1.68, 12.04, 38.07], [1.87, 10.23, 37.77], [4.62, 9.8, 36.99], [0.74, 9.42, 36.57], [1.06, 12.84, 36.54], [0.96, 10.22, 34.92], [1.34, 12.01, 34.92], [3.06, 12.3, 34.63], [0.2, 12.83, 33.71], [0.4, 9.4, 33.37], [4.15, 11.98, 33.27], [4.35, 10.2, 32.89], [1.56, 9.86, 32.08], [3.21, 9.32, 31.74], [3.34, 12.93, 31.95], [4.74, 15.43, 49.45], [5.07, 1.36, 48.99], [1.11, 2.07, 49.01], [3.83, 2.41, 48.25], [4.04, 14.68, 47.98], [2.27, 1.58, 47.74], [2.42, 15.46, 47.46], [5.13, 14.95, 46.59], [1.28, 14.65, 46.26], [1.65, 2.38, 46.22], [1.57, 15.46, 44.63], [1.92, 1.57, 44.6], [3.6, 1.95, 44.2], [0.78, 2.38, 43.4], [0.97, 14.64, 43.1], [4.74, 1.58, 42.91], [4.94, 15.46, 42.62], [2.14, 15.02, 41.84], [3.8, 14.65, 41.42], [4.13, 2.38, 41.38], [4.05, 15.46, 39.79], [4.4, 1.57, 39.75], [0.54, 1.95, 39.36], [3.26, 2.38, 38.55], [3.45, 14.64, 38.26], [1.68, 1.58, 38.07], [1.87, 15.46, 37.77], [4.62, 15.02, 36.99], [0.74, 14.65, 36.57], [1.02, 2.38, 36.57], [1.01, 15.46, 34.95], [1.36, 1.6, 34.95], [3.1, 1.83, 34.83], [0.23, 2.41, 33.74], [0.29, 14.65, 33.5], [4.11, 1.66, 33.37], [4.29, 15.51, 33.09], [1.4, 15.16, 32.16], [3.01, 14.59, 32.32], [3.22, 2.23, 31.96], [4.74, 4.97, 49.45], [5.07, 6.59, 48.99], [1.11, 7.3, 49.01], [3.83, 7.64, 48.25], [4.04, 4.22, 47.98], [2.27, 6.81, 47.74], [2.42, 5.0, 47.46], [5.13, 4.49, 46.59], [1.28, 4.19, 46.26], [1.65, 7.61, 46.22], [1.57, 5.0, 44.63], [1.92, 6.8, 44.6], [3.6, 7.18, 44.2], [0.78, 7.61, 43.4], [0.97, 4.18, 43.1], [4.74, 6.81, 42.91], [4.94, 5.0, 42.62], [2.14, 4.57, 41.84], [3.8, 4.19, 41.42], [4.13, 7.61, 41.38], [4.05, 5.0, 39.79], [4.4, 6.8, 39.75], [0.54, 7.18, 39.36], [3.26, 7.61, 38.55], [3.45, 4.18, 38.26], [1.68, 6.81, 38.07], [1.87, 5.0, 37.77], [4.62, 4.57, 36.99], [0.74, 4.19, 36.57], [1.09, 7.62, 36.52], [1.02, 5.01, 34.95], [1.32, 6.82, 34.87], [2.96, 7.25, 34.38], [0.16, 7.6, 33.65], [0.38, 4.22, 33.42], [4.11, 6.82, 33.09], [4.3, 4.98, 33.01], [1.52, 4.69, 32.12], [3.13, 3.97, 31.98], [3.52, 7.57, 31.52]], "largest_force_eV_per_A": 0.051}, "notes_on_the_results": {"warnings": ["Cu₃VSe₄'s bare levels, and so the dipole, are those of its partly filled plane, and may be far from a real surface's. So may the line-up, where the crystals hardly bond."]}, "run_times": ["structure search with the learned potential PET-MAD and D3 (216 atoms): 561 s on 16 vCPUs (Intel Xeon).", "r²SCAN+rVV10 potentials and edges of a bulk crystal in our DFT code, 2 runs (8 to 10 atoms): 5 to 6 s each on 16 vCPUs (AMD EPYC, Intel Xeon).", "HSE06 band edges of a bulk crystal in our DFT code, 2 runs (8 to 10 atoms): 11 to 33 s each on 16 vCPUs (AMD EPYC, Intel Xeon).", "r²SCAN+rVV10 relaxation of a slab in our DFT code, 3 runs (96 to 216 atoms): 141 to 1,678 s each on 16 vCPUs (Intel Xeon).", "r²SCAN+rVV10 single point of a slab in our DFT code, 3 runs (96 to 216 atoms): 120 to 967 s each on 16 vCPUs (AMD EPYC, Intel Xeon)."]}